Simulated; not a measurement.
{"formula": "AgCrF7", "space_group": "Pnma", "property": "Bader charges", "method": {"name": "r²SCAN, with Bader's analysis of the density", "program": "our DFT code", "known_error": "In our tests on over 100 crystals, our DFT code's and VASP's mean charges of an element differed by 0.01 e in the median, and by about 0.3 e at most, in perchlorates, where our DFT code's match a calculation with all the electrons."}, "notes": ["Sites are numbered by element in the order of the structure's list, and are given only where an element's atoms differ by 0.05 e or more.", "A Bader charge is not an oxidation state: in a salt it's usually smaller, and in an alloy it also counts how the atoms share the space.", "Our own script averages the atoms' charges, and gives any maximum of the density on a bond between two like atoms of a non-metal or metalloid to those atoms.", "The remaining notes are on the crystal's structure and ground state.", "r²SCAN can choose the wrong magnetic order, or give one to a crystal that really has none."], "caution": "The crystal's structure or ground state is in some doubt; see the notes after the results.", "values": {"mean_charges_e": {"Ag": 1.35, "Cr": 2.48, "F": -0.55}, "charges_of_unlike_sites_e": {"F1": -0.44, "F2": -0.58, "F3": -0.53, "F4": -0.58, "F5": -0.56}, "mean_basin_volumes_Å3": {"Ag": 14.7, "Cr": 5.8, "F": 14.7}}, "structure": {"cell": {"a": 7.7, "b": 6.898, "c": 9.876}, "sites": [["Ag", "4c", 0.1489, 0.25, 0.2419], ["Cr", "4c", 0.3062, 0.25, 0.5624], ["F", "4c", 0.1066, 0.25, 0.6357], ["F", "4c", 0.4019, 0.25, 0.1865], ["F", "4c", 0.5144, 0.25, 0.4898], ["F", "8d", 0.1199, 0.5667, 0.1784], ["F", "8d", 0.2418, 0.0711, 0.4425]], "relaxed_in": "r²SCAN", "starting_structure": "a guess, made by putting other elements into another crystal's structure, and relaxing or resizing it with learned potentials"}, "ground_state": {"method": "r²SCAN", "program": "our DFT code", "energy_above_hull_meV_per_atom": 10, "magnetic_order": "antiferromagnetic"}, "notes_on_the_results": {"notes": ["The basins leave out 6% of the cell, where the density is under 0.001 electrons per bohr³.", "The remaining notes are on the crystal's structure and ground state.", "Without a U, the gap in r²SCAN of a compound with moments on an open d shell can be several times too narrow."]}, "run_times": {"this_property": ["Our DFT code, r²SCAN single point with Bader charges (36 atoms, 72 k-points, spin-polarised): 2.0 min on 16 vCPUs (AMD EPYC)."]}}